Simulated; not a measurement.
{"series": "Substitutional Au at the 1/2⟨110⟩ 60° dislocation in fcc elements", "what_changes": "the host", "about": "These values are gathered from the members' own records, and the series may have further members that aren't given here. A pair of members is compared in the methods that have both. The methods disagree on it if two put it in opposite orders, each by more than any stated margin, and it's otherwise too close to tell if one is within that margin. Signs are counted likewise. A percentage is null where the mean size is within the margin. Agreement between methods doesn't show that they're right.", "quantities": [{"quantity": "the binding energy at the best place found, in eV (positive for attraction)", "methods_and_checks": ["Plane-wave PAW DFT, on periodic arrays of dislocations 1 to 4 nm apart. PBEsol relaxed the structures, or RPBE those of Fe, Co and Ni, and the other methods are single points. This kind of calculation narrowly missed its check against measurements. r²SCAN gave 9 of 13 bindings within a factor of 1.5 (median error 18%), while H in Al, N in Fe, O in Ta and Ag in Al were 36 to 70% too weak. Differences between like cases had 13 of 16 signs right, but a median error of 53%, where 50% was allowed. That covers only the hosts Al, Fe, Ni, Cu, Ag, Ta and W."], "members": [{"member": "Al", "PBEsol": 0.14, "r²SCAN": 0.14, "RPBE": 0.13}, {"member": "Cu"}, {"member": "Rh"}, {"member": "Ir"}, {"member": "Pt"}]}]}